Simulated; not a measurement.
{"series": "Local modes of S_Si in 4H-SiC, by charge", "what_changes": "the charge", "about": "These values are gathered from the members' own records, and the series may have further members that aren't given here. A pair of members is compared in the methods that have both. The methods disagree on it if two put it in opposite orders, each by more than any stated margin, and it's otherwise too close to tell if one is within that margin. Signs are counted likewise. A percentage is null where the mean size is within the margin. Agreement between methods doesn't show that they're right.", "quantities": [{"quantity": "the harmonic wavenumber of the highest local vibrational mode of the defect's light atoms and their neighbours, in cm⁻¹", "methods_and_checks": ["Plane-wave PAW DFT in VASP, by finite displacements, in cells of 64 to 224 sites. Each method relaxes the defect itself, on one fixed lattice. A mode counts as local only outside the host's phonon bands, so a defect with none may still vibrate faster than one whose mode lies in a gap between them. Another method's value is for the mode that is highest in r²SCAN, though it may not be that method's own highest. It's r²SCAN's value times their ratio, which may be from a smaller cell or fewer k-points. A small v is a vacancy. For modes of heavier atoms, r²SCAN passed a check against 45 measured lines in semiconductors, with none in an oxide. It found no mode for one. Its harmonic values of the rest were 2.0% off on average and 9% at worst, and its changes between defects in one host were 8% off, with the right sign in 269 of the 270 that were over 3%. HSE06 was about 2% off, and PBEsol and RPBE 3 to 4% too low."], "members": [{"member": "-2", "note": "In r²SCAN no such mode was found."}, {"member": "-1", "note": "In r²SCAN no such mode was found."}, {"member": "0", "note": "In r²SCAN it lies in the gap between the host's phonon bands, from 627 to 740 cm⁻¹. It's mostly a motion of the atoms about the light ones. The defect has another mode, which lies higher and above the bands, but has no value here.", "r²SCAN": 720.0, "HSE06": 738.0, "PBEsol": 712.0, "RPBE": 716.0}, {"member": "+2", "note": "In r²SCAN it lies in the gap between the host's phonon bands, from 627 to 740 cm⁻¹. It's mostly a motion of the atoms about the light ones.", "r²SCAN": 695.0, "HSE06": 711.0, "PBEsol": 700.0, "RPBE": 695.0}], "agreement": {"margin": 10.0, "all methods": {"on_each_member's_sign": {"agree": 2, "disagree": 0}, "on_each_pair's_order": {"agree": 1, "disagree": 0}}, "HSE06 against r²SCAN": {"on_each_member's_sign": {"agree": 2, "disagree": 0}, "on_each_pair's_order": {"agree": 1, "disagree": 0}, "mean_difference": 17.0, "mean_absolute_difference_as_percent_of_the_mean_size": 2.4, "mean_absolute_difference_in_changes_between_members_as_percent_of_their_mean_size": 8.0}, "PBEsol against r²SCAN": {"on_each_member's_sign": {"agree": 2, "disagree": 0}, "on_each_pair's_order": {"agree": 1, "disagree": 0}, "mean_difference": -1.5, "mean_absolute_difference_as_percent_of_the_mean_size": 0.9, "mean_absolute_difference_in_changes_between_members_as_percent_of_their_mean_size": 52.0}, "RPBE against r²SCAN": {"on_each_member's_sign": {"agree": 2, "disagree": 0}, "on_each_pair's_order": {"agree": 1, "disagree": 0}, "mean_difference": -2.0, "mean_absolute_difference_as_percent_of_the_mean_size": 0.3, "mean_absolute_difference_in_changes_between_members_as_percent_of_their_mean_size": 16.0}}}]}